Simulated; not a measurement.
{"formula": "K3CuO3", "space_group": "P-1", "property": "Bader charges", "method": {"name": "r²SCAN, with Bader's analysis of the density", "program": "our DFT code", "known_error": "In our tests on over 100 crystals, our DFT code's and VASP's mean charges of an element differed by 0.01 e in the median, and by about 0.3 e at most, in perchlorates, where our DFT code's match a calculation with all the electrons."}, "notes": ["Sites are numbered by element in the order of the structure's list, and are given only where an element's atoms differ by 0.05 e or more.", "A Bader charge is not an oxidation state: in a salt it's usually smaller, and in an alloy it also counts how the atoms share the space.", "Our own script averages the atoms' charges, and gives any maximum of the density on a bond between two like atoms of a non-metal or metalloid to those atoms.", "The remaining notes are on the crystal's structure and ground state.", "In our tests on oxides and fluorides of Cu or Ag that is beyond divalent, the gap in r²SCAN was typically 45 to 65% narrower than HSE06's, which may itself be too wide."], "values": {"mean_charges_e": {"K": 0.81, "Cu": 1.13, "O": -1.18}, "charges_of_unlike_sites_e": {"O1": -1.24, "O2": -1.22, "O3": -1.1}, "mean_basin_volumes_Å3": {"K": 19.4, "Cu": 12.2, "O": 16.1}}, "structure": {"cell": {"a": 6.005, "b": 6.676, "c": 6.581, "alpha": 79.61, "beta": 66.51, "gamma": 89.03}, "sites": [["K", "2i", 0.1995, 0.1559, 0.4693], ["K", "2i", 0.1947, 0.5579, 0.0944], ["K", "2i", 0.2626, 0.0817, 0.9481], ["Cu", "2i", 0.3372, 0.6608, 0.5137], ["O", "2i", 0.1291, 0.7808, 0.7429], ["O", "2i", 0.274, 0.8307, 0.2959], ["O", "2i", 0.4391, 0.4716, 0.7018]], "relaxed_in": "r²SCAN", "starting_structure": "a guess, made by putting other elements into another crystal's structure, and relaxing or resizing it with learned potentials"}, "ground_state": {"method": "r²SCAN", "program": "our DFT code", "energy_above_hull_meV_per_atom": 0, "magnetic_order": "none"}, "run_times": {"this_property": ["Our DFT code, r²SCAN single point with Bader charges (14 atoms, 180 k-points): 19 s on 16 vCPUs (Intel Xeon)."]}}